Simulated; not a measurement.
{"formula": "Ba3AgSbO6", "space_group": "R-3c", "property": "elastic stiffness", "method": {"name": "r²SCAN, from the stresses under strains of about 1% with the atoms relaxed, at 0 K", "program": "dft", "known_error": "In our tests of r²SCAN on semiconductors and insulators without moments, the bulk modulus was typically 6% from the measured one (167 crystals), and the shear modulus 4%, mostly too high (57)."}, "notes": ["The constants are the independent ones, in Voigt's notation, with x along a and y in the plane of a and b.", "The first three moduli are a polycrystal's, as Hill's means of Reuss's and Voigt's bounds, and they give the sound speeds and the Debye temperature. The hydrostatic bulk modulus is a single crystal's, in the limit of zero pressure. The minimum conductivity is Cahill's estimate of what vibrations alone would carry in the same solid fully disordered, at high temperature, and isn't the crystal's.", "An elastically stable crystal can still have unstable vibrations.", "The values leave out spin–orbit coupling.", "The remaining notes are on the crystal's structure and ground state.", "r²SCAN puts Cu's and Ag's filled d levels too high, so such a compound's gap is typically 0.8 to 1.5 eV too narrow, and can close."], "values": {"bulk_modulus_GPa": 94.8, "shear_modulus_GPa": 37.5, "young_modulus_GPa": 99.3, "poisson_ratio": 0.33, "elastically_stable": true, "elastic_constants_GPa": {"C11": 150, "C12": 73.7, "C13": 54.4, "C33": 188, "C44": 29.5, "C14": -7.9}, "density_g_per_cm3": 6.61, "hydrostatic_bulk_modulus_GPa": 94.7, "bulk_modulus_bounds_GPa": [94.7, 94.9], "shear_modulus_bounds_GPa": [35.1, 39.9], "universal_anisotropy_index": 0.69, "bulk_over_shear_modulus": 2.53, "young_moduli_along_x_y_z_GPa": [105, 105, 162], "linear_compressibilities_along_x_y_z_per_TPa": [3.7, 3.7, 3.17], "longitudinal_sound_speed_km_per_s": 4.68, "transverse_sound_speed_km_per_s": 2.38, "mean_sound_speed_km_per_s": 2.67, "debye_temperature_K": 310, "minimum_lattice_thermal_conductivity_W_per_m_K": 0.8}, "structure": {"cell": {"a": 10.209, "c": 12.312}, "sites": [["Ag", "6a", 0, 0, 0.25], ["Ba", "18e", 0.3474, 0, 0.25], ["Sb", "6b", 0, 0, 0], ["O", "36f", 0.0161, 0.1686, 0.4051]], "relaxed_in": "r²SCAN", "starting_structure": "a guess, made by putting other elements into another crystal's structure, and relaxing or resizing it with learned potentials"}, "ground_state": {"method": "r²SCAN", "program": "dft", "energy_above_hull_meV_per_atom": 0, "magnetic_order": "none"}, "run_times": {"this_property": ["r²SCAN relaxation in a fixed cell for the elastic constants, 5 runs (22 atoms, 54 k-points): from 10 s (1 step) to 21 s (4 steps) on 16 vCPUs (AMD EPYC), summing to 86 s."]}}